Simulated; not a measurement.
{"material": "Pm-3m Ni₃Ge(110) on F-43m ErNiSb(110)", "family": "metals on semiconductors and insulators", "design": {"substrate": "ErNiSb", "film": "Ni3Ge", "fit": 1}, "method": "One abrupt interface between two stoichiometric slabs in vacuum, at 0 K, with the film strained to the substrate. Indices are on the axes of each space group's standard setting. Each crystal was relaxed beforehand in r²SCAN+rVV10 in VASP. The learned potential PET-MAD ranked its faces and endings, and with D3 chose the arrangement, and but for magnetic metals and some other magnets set the film's thinning and inner displacements and each slab's far face, which DFT holds as they are. r²SCAN+rVV10 in our DFT code (PAW, 480 eV, dipole correction) relaxed up to 6 Å on each side of the interface, and the same atoms of each slab alone, for up to three pairs of endings. The values are those of the pair with the highest work of separation less the cost of its two cuts, which is the potential's less what the bare slabs gain in DFT. Band edges are those of the unstrained bulk crystals in HSE06, plus any spin–orbit shift from r²SCAN in VASP, lined up by the atoms' potentials in each slab's middle, and followed to the interface along any field there.", "check_against_measurements": {"summary": "The barriers were compared with published measurements on 249 pairs, whatever face was measured and with a pair's two barriers related by its measured gap, and were 0.45 eV off for electrons and 0.53 for holes (root mean square), with the largest misses on wide gaps. Their differences between two substrates under one metal beat predicting none, though for electrons only narrowly without the gaps of over 5 eV, but those between two metals on one substrate didn't: they were 0.44 eV off against 0.38, though 70% of those measured at 0.2 eV or more had the right sign. The works were compared with those of 62 pairs, mostly from liquid drops on ceramics or glass and then raised by 28% (the median by which the solid metals' calculated surface energies exceed their liquids' measured surface tensions), and were 0.76 J/m² too high on average, most of all on nitrides, SiC and diamond, and their differences were worse than predicting none (1.04 against 0.54 J/m²). The dipole is unchecked. Where two metals' barriers were calculated to differ by 0.65 eV or more, the measured difference was typically a third of that, so a ranking of metals is the calculation's, and may not hold in real contacts. The 25 electron barriers that were calculated at 0.6 eV or less, with 1.5 eV or more for holes, were 0.5 eV too low on average. About a fifth of the library was added after this comparison: most of its magnets, ordered alloys and semimetals, every crystal of over 24 atoms, and those with Pr, Nd or a noble gas. Eleven electron barriers with those metals, seven of them Cr's, were then 0.77 eV off, or 0.43 without Cr on BN, which was 2.2 eV too low. Three more were stopped unfinished.", "properties": {"electron barrier": {"bar": "missed, with an error in a change of substrate of 0.63 eV, against a bar of 0.40 and 1.31 for predicting no change", "least_change_taken_as_resolved": "0.65 eV"}, "hole barrier": {"bar": "missed, with an error in a change of substrate of 0.80 eV, against a bar of 0.40 and 1.71 for predicting no change", "least_change_taken_as_resolved": "0.8 eV"}}, "failed": {"a barrier's change between two metals on one substrate": "an error of 0.44 eV, against a bar of 0.40 and 0.38 for predicting no change", "work of separation": "an error in a change of 1.04 J/m², against a bar of 0.45 and 0.54 for predicting no change"}}, "known_limit": "Against measurements of liquid metals on crystals with a gap, this method's works of separation did worse than predicting no change. They are those of ideal, clean faces, and can be many times the measured ones, above all on diamond, SiC and nitrides. Where our DFT code holds a lanthanide's 4f shell in the core, it uses pslibrary's PAW files with an added f projector. That projector was set by agreement with VASP, so a repeat in VASP isn't wholly independent.", "warnings": ["The 4f electrons of Er are held in the core, as for a trivalent atom, by pslibrary's PAW files with an added f projector that was set by agreement with VASP.", "Nothing tests how far the two crystals would react in time, or whether this interface could be grown. Other faces, endings or oxygen contents can give very different values."], "substrate": {"formula": "ErNiSb", "space_group": "F-43m", "lattice_lengths_A": [6.252, 6.252, 6.252], "face": "(110)", "cells_in_the_ending": 1, "outer_planes_before_relaxing": "ErNiSb, ErNiSb at 2.2 Å", "on_the_relaxed_bare_face": "each element's outermost atom lies at a depth of 0.0 Å for Sb, 0.1 Å for Er and 0.3 Å for Ni", "hse06_gap_eV": 0.4, "r2scan_rvv10_gap_without_spin_orbit_coupling_eV": 0.38, "spin_orbit_coupling_included": true, "bare_ionisation_energy_eV": 3.89, "bare_electron_affinity_eV": 3.5}, "film": {"formula": "Ni3Ge", "space_group": "Pm-3m", "lattice_lengths_A": [3.523, 3.523, 3.523], "face": "(110)", "cells_in_the_ending": 1, "outer_planes_before_relaxing": "Ni₂, NiGe at 1.2 Å, Ni₂ at 2.5 Å", "on_the_relaxed_bare_face": "each element's outermost atom lies at a depth of 0.0 Å for Ni and 0.9 Å for Ge", "note": "The lattice lengths are the unstrained crystal's, and the bare levels the strained film's.", "bare_work_function_eV": 4.19}, "fit": "3 cells of Ni₃Ge(110) on 2 of ErNiSb(110), with [1-11] along [001], in 55.3 Å² and 120 atoms; the film is strained by +2.5% and +2.5% in the plane and −1.4% along its normal", "values": {"electron_barrier_eV": 0.28, "hole_barrier_eV": 0.12, "work_of_separation_J_per_m2": 3.33, "shortest_distance_across_A": 2.43, "interface_dipole_eV": 0.41}, "standard_errors": {}, "definitions": {"electron_barrier_eV": "The substrate's conduction edge less the Fermi level.", "hole_barrier_eV": "The Fermi level less the substrate's valence edge.", "work_of_separation_J_per_m2": "The energy to part the interface into two relaxed slabs, with the film still strained.", "shortest_distance_across_A": "The shortest distance between an atom of the substrate and one of the film.", "interface_dipole_eV": "How far joining raises the film's levels against the substrate's, from where a common vacuum level puts them."}, "search": ["the learned potential PET-MAD, with D3's dispersion, relaxed 32 placings of 2 pairs of endings, and has a work of separation of 3.42 J/m² for this one", "ErNiSb ends, before relaxing and in one cell of its face, in ErNiSb, ErNiSb at 2.2 Å", "Ni₃Ge ends, before relaxing and in one cell of its face, in Ni₂, NiGe at 1.2 Å, Ni₂ at 2.5 Å", "the potential has no spin, and was given Y in place of Er"], "other_endings": ["in the same DFT with Ni₃Ge ending in NiGe, Ni₂ at 1.2 Å, NiGe at 2.5 Å, which ranks 0.93 J/m² behind: electron barrier 0.18 eV, hole barrier 0.21 eV, dipole +1.08 eV and work of separation 2.40 J/m², with a bare work function of 4.76 eV for Ni₃Ge and Ge–Ni nearest across (its joined cell's furthest atom, of Ge, moved 0.24 Å)"], "bonding": "shortest distance across 2.43 Å (Ge–Ni, the film's atom first); contacts within 1.17 times their covalent radii and 0.7 Å of both atoms' shortest: Ge–Ni 1.8 per nm² at 2.43 Å, Ni–Ni 16.3 per nm² at 2.43–2.76 Å, Ni–Sb 7.2 per nm² at 2.48–2.54 Å, Ni–Er 16.3 per nm² at 2.77–3.00 Å, Ge–Er 1.8 per nm² at 3.07 Å", "structure": {"cell_A": [[0.0, 6.252, 0.0], [-8.841, 0.0, 0.0], [0.0, 0.0, 46.08]], "symbols": "Er Ni Sb Er Ni Sb Er Ni Sb Er Ni Sb Er Ni Sb Er Ni Sb Er Ni Sb Er Ni Sb Er Ni Sb Er Ni Sb Er Ni Sb Er Ni Sb Er Ni Sb Er Ni Sb Er Ni Sb Er Ni Sb Er Ni Sb Er Ni Sb Er Ni Sb Er Ni Sb Ni Ge Ni Ni Ni Ge Ni Ni Ni Ge Ni Ni Ni Ge Ni Ni Ni Ge Ni Ni Ni Ge Ni Ni Ni Ge Ni Ni Ni Ge Ni Ni Ni Ge Ni Ni Ni Ge Ni Ni Ni Ge Ni Ni Ni Ge Ni Ni Ni Ge Ni Ni Ni Ge Ni Ni Ni Ge Ni Ni", "substrate_atoms": 60, "positions_from_the_learned_potential_A": [[-2.21, 3.18, 6.59], [-4.42, 1.49, 6.79], [-2.21, 0.06, 6.54], [-4.42, 0.0, 8.86], [-2.21, 4.66, 8.86], [-4.42, 3.14, 8.84], [-2.21, 3.13, 11.1], [-4.42, 1.56, 11.1], [-2.21, 0.0, 11.1], [-4.42, 6.25, 13.31], [-2.21, 4.69, 13.31], [-4.42, 3.13, 13.31], [-2.21, 3.13, 15.52], [-4.42, 1.56, 15.52], [-2.21, 0.0, 15.52], [-4.42, 0.0, 17.73], [-2.21, 4.69, 17.73], [-4.42, 3.13, 17.73], [-2.21, 3.13, 19.94], [-4.42, 1.56, 19.94], [-2.21, 0.0, 19.94], [-4.42, 0.0, 22.17], [-2.21, 4.68, 22.18], [-4.41, 3.13, 22.21], [-2.18, 3.23, 24.51], [-4.42, 1.54, 24.39], [-2.23, 0.08, 24.37], [-4.53, 6.07, 26.85], [-2.11, 3.92, 27.47], [-4.41, 2.92, 26.57], [-6.63, 3.18, 6.59], [-0.0, 1.49, 6.79], [-6.63, 0.06, 6.54], [-8.84, 0.0, 8.86], [-6.63, 4.66, 8.86], [-0.0, 3.14, 8.84], [-6.63, 3.13, 11.1], [0.0, 1.56, 11.1], [-6.63, 0.0, 11.1], [-8.84, 6.25, 13.31], [-6.63, 4.69, 13.31], [0.0, 3.13, 13.31], [-6.63, 3.13, 15.52], [0.0, 1.56, 15.52], [-6.63, 0.0, 15.52], [0.0, 0.0, 17.73], [-6.63, 4.69, 17.73], [-8.84, 3.13, 17.73], [-6.63, 3.13, 19.94], [-8.84, 1.56, 19.94], [-6.63, 0.0, 19.94], [-0.0, 0.01, 22.17], [-6.63, 4.68, 22.17], [-0.0, 3.13, 22.2], [-6.62, 3.23, 24.47], [-8.83, 1.55, 24.39], [-6.64, 0.07, 24.38], [-0.16, 6.0, 26.75], [-6.55, 3.96, 27.47], [-8.75, 2.83, 26.65], [-7.75, 1.94, 39.5], [-6.28, 4.02, 39.54], [-7.03, 6.08, 38.48], [-8.47, 4.04, 38.48], [-6.28, 4.02, 37.16], [-7.75, 1.94, 37.17], [-8.49, 4.02, 35.99], [-7.01, 6.11, 35.99], [-7.75, 1.94, 34.75], [-6.28, 4.02, 34.75], [-7.02, 6.1, 33.55], [-8.49, 4.02, 33.56], [-6.29, 4.02, 32.32], [-7.74, 1.94, 32.29], [-8.51, 4.02, 31.14], [-6.98, 6.11, 31.12], [-7.72, 1.94, 29.82], [-6.33, 4.0, 29.86], [-6.93, 6.07, 28.72], [-8.66, 4.1, 28.79], [-1.85, 4.02, 39.5], [-0.38, 6.11, 39.54], [-1.13, 1.92, 38.48], [-2.58, 6.12, 38.48], [-0.38, 6.1, 37.16], [-1.85, 4.02, 37.17], [-2.59, 6.1, 35.99], [-1.12, 1.94, 35.99], [-1.86, 4.02, 34.75], [-0.38, 6.1, 34.75], [-1.12, 1.93, 33.54], [-2.59, 6.12, 33.55], [-0.37, 6.1, 32.31], [-1.86, 4.01, 32.34], [-2.57, 6.08, 31.13], [-1.1, 1.89, 31.1], [-1.95, 3.92, 29.95], [-0.32, 6.16, 29.84], [-1.13, 1.89, 28.66], [-2.47, 5.97, 28.74], [-4.8, 6.1, 39.5], [-3.33, 1.94, 39.54], [-4.08, 4.0, 38.48], [-5.53, 1.96, 38.48], [-3.33, 1.94, 37.16], [-4.8, 6.1, 37.17], [-5.54, 1.94, 35.99], [-4.06, 4.02, 35.99], [-4.8, 6.1, 34.75], [-3.33, 1.94, 34.75], [-4.07, 4.01, 33.56], [-5.54, 1.93, 33.53], [-3.32, 1.94, 32.27], [-4.8, 6.12, 32.32], [-5.53, 1.96, 31.06], [-4.11, 4.06, 31.16], [-4.74, 6.15, 29.86], [-3.32, 1.86, 29.75], [-4.14, 4.05, 28.79], [-5.52, 1.86, 28.62]], "relaxed_positions_A": [[-2.21, 3.18, 6.59], [-4.42, 1.49, 6.79], [-2.21, 0.06, 6.54], [-4.42, 0.0, 8.86], [-2.21, 4.66, 8.86], [-4.42, 3.14, 8.84], [-2.21, 3.13, 11.1], [-4.42, 1.56, 11.1], [-2.21, 0.0, 11.1], [-4.42, 6.25, 13.31], [-2.21, 4.69, 13.31], [-4.42, 3.13, 13.31], [-2.21, 3.13, 15.52], [-4.42, 1.56, 15.52], [-2.21, 0.0, 15.52], [-4.42, 0.0, 17.73], [-2.21, 4.69, 17.73], [-4.42, 3.13, 17.73], [-2.21, 3.13, 19.94], [-4.42, 1.56, 19.94], [-2.21, 0.0, 19.94], [-4.43, -0.0, 22.15], [-2.21, 4.68, 22.16], [-4.41, 3.13, 22.18], [-2.19, 3.24, 24.48], [-4.42, 1.55, 24.34], [-2.24, 0.08, 24.34], [-4.57, 6.04, 26.86], [-2.1, 3.9, 27.39], [-4.42, 2.88, 26.52], [-6.63, 3.18, 6.59], [-0.0, 1.49, 6.79], [-6.63, 0.06, 6.54], [-8.84, 0.0, 8.86], [-6.63, 4.66, 8.86], [-0.0, 3.14, 8.84], [-6.63, 3.13, 11.1], [0.0, 1.56, 11.1], [-6.63, 0.0, 11.1], [-8.84, 6.25, 13.31], [-6.63, 4.69, 13.31], [0.0, 3.13, 13.31], [-6.63, 3.13, 15.52], [0.0, 1.56, 15.52], [-6.63, 0.0, 15.52], [0.0, 0.0, 17.73], [-6.63, 4.69, 17.73], [-8.84, 3.13, 17.73], [-6.63, 3.13, 19.94], [-8.84, 1.56, 19.94], [-6.63, 0.0, 19.94], [-0.01, -0.0, 22.16], [-6.63, 4.69, 22.15], [-0.0, 3.13, 22.18], [-6.63, 3.23, 24.43], [-8.84, 1.56, 24.34], [-6.65, 0.08, 24.36], [-0.17, 5.98, 26.72], [-6.55, 3.93, 27.37], [-8.76, 2.81, 26.58], [-7.74, 1.93, 39.44], [-6.27, 4.01, 39.49], [-7.02, 6.08, 38.42], [-8.46, 4.03, 38.42], [-6.27, 4.01, 37.1], [-7.74, 1.93, 37.11], [-8.48, 4.01, 35.93], [-7.0, 6.1, 35.93], [-7.74, 1.93, 34.7], [-6.27, 4.01, 34.7], [-7.0, 6.1, 33.5], [-8.48, 4.01, 33.5], [-6.28, 4.01, 32.26], [-7.73, 1.93, 32.22], [-8.51, 4.02, 31.06], [-6.97, 6.11, 31.07], [-7.72, 1.93, 29.76], [-6.33, 4.01, 29.79], [-6.93, 6.06, 28.64], [-8.65, 4.07, 28.7], [-1.85, 4.01, 39.44], [-0.37, 6.1, 39.49], [-1.12, 1.91, 38.42], [-2.57, 6.12, 38.42], [-0.37, 6.1, 37.1], [-1.84, 4.01, 37.11], [-2.58, 6.09, 35.93], [-1.11, 1.93, 35.93], [-1.85, 4.01, 34.7], [-0.37, 6.1, 34.7], [-1.11, 1.92, 33.48], [-2.59, 6.1, 33.49], [-0.36, 6.09, 32.26], [-1.86, 4.0, 32.28], [-2.55, 6.07, 31.06], [-1.1, 1.89, 31.04], [-1.94, 3.9, 29.88], [-0.31, 6.15, 29.78], [-1.1, 1.88, 28.6], [-2.47, 5.95, 28.66], [-4.79, 6.1, 39.44], [-3.32, 1.93, 39.49], [-4.07, 3.99, 38.42], [-5.52, 1.95, 38.42], [-3.32, 1.93, 37.1], [-4.79, 6.1, 37.11], [-5.53, 1.93, 35.93], [-4.06, 4.01, 35.93], [-4.79, 6.1, 34.7], [-3.32, 1.93, 34.7], [-4.06, 4.0, 33.5], [-5.53, 1.92, 33.47], [-3.32, 1.93, 32.21], [-4.78, 6.11, 32.25], [-5.53, 1.95, 31.0], [-4.1, 4.03, 31.08], [-4.73, 6.14, 29.8], [-3.3, 1.84, 29.65], [-4.13, 4.03, 28.72], [-5.53, 1.86, 28.56]], "largest_force_eV_per_A": 0.03}, "run_times": ["structure search with the learned potential PET-MAD and D3 (120 atoms): 184 s on 16 vCPUs (Intel Xeon).", "r²SCAN+rVV10 potentials and edges of a bulk crystal in our DFT code (3 atoms): 5 s on 16 vCPUs (AMD EPYC).", "HSE06 band edges of a bulk crystal in our DFT code (3 atoms): 26 s on 16 vCPUs (AMD EPYC).", "r²SCAN+rVV10 relaxation of a slab in our DFT code, 5 runs (60 to 120 atoms): 45 to 846 s each on 16 vCPUs (Intel Xeon).", "r²SCAN+rVV10 single point of a slab in our DFT code, 5 runs (60 to 120 atoms): 117 to 1,036 s each on 16 vCPUs (Intel Xeon)."]}